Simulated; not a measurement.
{"reaction": "Ru(C2H5)Cp(CO) + HOSiH2OSiH2OH → RuH(OSiH2OSiH2OH)(C2H5)Cp(CO)", "site": "HOSiH2OSiH2OH stands for a pair of neighbouring silanols. The surface is silica.", "fragment": "Ru(C2H5)Cp(CO) is a fragment of the precursor Ru(C2H5)Cp(CO)2, and the cost of making it is left out.", "what": "Oxidative addition. It breaks H–O, and makes Ru–H and Ru–O.", "abbreviations": {"Cp": "cyclopentadienyl, C5H5"}, "about": "In area-selective deposition, unwanted growth often starts at a few sites or flaws of the surface that should stay bare. This is one first reaction at such a site, of a precursor, a fragment of one, an inhibitor, a co-reactant or a by-product. The second reactant is a small molecule that stands for one site of a surface, and its other groups only cap the bonds that would go on into the solid. It's free in the gas, so it lacks the solid's stiffness, crowding and neighbouring sites, and a cap that bends round and binds can set a value or a trend. Each molecule is taken as a monomer, though some dimerise, as many of Al's do. The entropies and rates are those of two free molecules, so they don't give a chance of sticking to a surface. The reaction was listed by rule, so the same pair may react faster in another way, and its molecules may never have been made. A complex may be held by a cap, and needn't be the lowest. Formulas show which atoms were joined at the start, and no multiple bonds.", "method": {"program": "PySCF 2.15.1, in Gaussian basis sets with density fitting. Elements beyond Kr have scalar-relativistic core potentials, and lighter ones no relativity.", "search": "The learned potential OrbMol-v2 searched each molecule's shapes, conformers and spins. It sought the path from random guesses with the bonds half made, and by drawing the free molecules together, and followed each saddle down on both sides. Isomers of one complex are taken to interconvert freely.", "structures": "The lowest few forms of each molecule and the lowest path's saddles were relaxed in ωB97X-D3(BJ), in def2-TZVP with def2-SVP on C and H. So were that path's intermediates, and the reactants' complex and the deepest one where the potential binds them by over 34 kJ/mol, in one whole spin. That functional also gave the harmonic vibrations (by finite differences), the dipoles, the Mayer bond orders and the Hirshfeld charges, whose free atoms are spherical, spin-restricted Hartree–Fock ones.", "energies": "Single points on those structures in def2-TZVPD, with no counterpoise correction. ωB97M-V is the main method, and each molecule has the spin that is lowest in it. Open shells are unrestricted, and so is a singlet saddle, pair's complex or molecule with a partly filled d shell, where ωB97X-D3(BJ) finds that lower. Those states were tested for stability only in that functional, from which the others start. The d⁰ molecules of Cr, Ru and Os were tested too, unless a doubt says otherwise, but are taken as open shells only where all four functionals prefer that by 8 kJ/mol or more, since exact exchange favours it. Other singlet molecules are restricted and untested. r²SCAN has no exact exchange, and usually puts barriers too low. Spin–orbit coupling is left out, but for the levels of free O, OH and halogen atoms, which are from separate first-order PBE0 runs in our DFT code.", "thermal_terms": "Ideal gases at 1 bar, of rigid rotors with unscaled harmonic vibrations, each in one conformer. The entropy of modes under about 100 cm⁻¹ is damped by Grimme's formula. All the methods share these terms.", "rates": "Transition-state theory from the free reactants over each saddle, with Eckart's tunnelling. That is in series with their meeting, as hard spheres 5 Å across, and with the products' parting, by detailed balance with such a meeting (or for a single product, with its falling apart at kT/h). They're forward rates, in the limit of high pressure, with any complex in a steady state. An error of 10 kJ/mol changes one eightfold at 300 °C. The shared entropies' error can be tenfold too, and isn't in the spread."}, "known_errors": ["Against measurements on small molecules, ωB97M-V missed three of our five marks. Its reaction enthalpies are off by 7 kJ/mol on average (8%) in 27 cases with no transition metal, which passed, and by 20 (24%) in 14 with one, which missed. Its 16 rates of abstraction are off threefold on average, which passed. Its 12 other rates are off twentyfold, and their changes between like cases by 106%, which missed. The worst are its only two of transition metals: Ti(NMe2)4 with NH3 is ten million times too slow, for no known reason, and Fe(CO)4 with H2, which changes spin, 20,000 times too fast. Its 20 activation energies are off by 7 kJ/mol (42%), which missed. In that order CCSD(T), which lacks that Ti case, is off by 6%, 16%, elevenfold, eightfold and 21%. Four more cases have no calculated rate. Nearly all the rates are of silanes and germanes, and none is of Mo, W, Ru, Rh or Ir, nor of an exchange between centres, a silylation, an addition to an oxo or a transfer of O.", "In 47 random cases with a rate, most of them small, a separate search from other random starts gave one over ten times higher in 1 (2%), by 300,000 times, and over ten times lower in 2.", "DFT refines only the potential's lowest saddle for a stage, unless that fails. ", "No site's model was checked against a measurement on a surface. So a small difference between two sites may be chance."], "molecules": {"Ru(C2H5)Cp(CO)": {"spin": "singlet", "charges_e": ["Ru +0.29"], "dipole_D": 2.5, "symmetry_number": 1}, "HOSiH2OSiH2OH": {"spin": "singlet", "reacting_bonds": ["H–O 0.97 Å, order 0.93"], "dipole_D": 2.44, "symmetry_number": 1}, "RuH(OSiH2OSiH2OH)(C2H5)Cp(CO)": {"spin": "singlet", "reacting_bonds": ["Ru–H 1.58 Å, order 0.78", "Ru–O 2.07 Å, order 0.51"], "charges_e": ["Ru +0.45"], "dipole_D": 6.27, "symmetry_number": 1}}, "the_parted_bond_in_the_product": "H–O 2.29 Å, order 0.00", "reaction_enthalpy_at_298_K_kJ_mol": {"ωB97M-V": 22.5, "PW6B95-D3(BJ)": 25.7, "PBE0-D3(BJ)": 24.8, "r²SCAN-D4": 2.5, "range": "23.2 kJ/mol, 123% of their mean size", "signs": "agree"}, "of_which_zero_point_kJ_mol": 7.4, "reaction_entropy_at_298_K_J_mol_K": -212.2, "ωB97M-V_reaction_free_energy_at_1_bar_kJ_mol": {"100 °C": 102.2, "200 °C": 124.0, "300 °C": 145.8, "400 °C": 167.6}, "paths": [{"whole_spin": "singlet", "tries": 300, "path": "The lowest found. A lower one may exist.", "stages": [{"saddle_between": "the reactants' complex and the product, by descents on the potential, whose saddle is like this one", "imaginary_mode_cm-1": "1162i", "enthalpy_over_the_free_reactants_at_298_K_kJ_mol": {"ωB97M-V": 72.1, "PW6B95-D3(BJ)": 72.0, "PBE0-D3(BJ)": 67.4, "r²SCAN-D4": 46.2, "range": "25.9 kJ/mol, 40% of their mean size", "signs": "agree"}, "of_which_zero_point_kJ_mol": -0.9, "entropy_at_298_K_J_mol_K": -207.6, "parting": ["H–O 1.40 Å, order 0.25"], "forming": ["Ru–H 1.61 Å, order 0.61", "Ru–O 2.15 Å, order 0.36"], "charge_on_the_first_reactants_atoms_e": 0.29, "structure_Å": "Ru 0.00 0.00 0.00; C 0.72 -0.98 -1.74; H -0.12 -1.52 -2.20; H 1.42 -1.74 -1.36; C 1.39 -0.10 -2.79; H 1.73 -0.71 -3.65; H 0.71 0.67 -3.18; H 2.28 0.42 -2.39; C 0.50 0.69 2.08; H -0.15 0.55 2.95; C 1.55 -0.19 1.67; H 1.82 -1.13 2.13; C 2.17 0.36 0.52; H 2.99 -0.09 -0.03; C 1.49 1.57 0.18; H 1.74 2.25 -0.63; C 0.46 1.79 1.17; H -0.21 2.64 1.22; C -1.25 0.73 -1.16; O -1.98 1.23 -1.88; O 1.15 -3.65 0.57; H 0.55 -2.92 0.81; Si 0.59 -4.51 -0.71; H 1.49 -4.33 -1.88; H 0.53 -5.95 -0.36; O -0.91 -3.99 -1.12; Si -1.87 -2.79 -0.55; H -2.41 -2.02 -1.70; H -2.99 -3.40 0.21; O -1.00 -1.85 0.46; H -1.32 -0.52 0.75"}], "lowest_complexes_found": [{"what": "the reactants' complex", "enthalpy_over_the_free_reactants_at_298_K_kJ_mol": {"ωB97M-V": -41.9, "PW6B95-D3(BJ)": -42.1, "PBE0-D3(BJ)": -46.5, "r²SCAN-D4": -46.8, "range": "4.9 kJ/mol, 11% of their mean size", "signs": "agree"}, "entropy_at_298_K_J_mol_K": -188.1, "parting": ["H–O 0.98 Å, order 0.87"], "forming": ["Ru–H 2.55 Å, order 0.04", "Ru–O 3.50 Å, order 0.00"], "charge_on_the_first_reactants_atoms_e": 0.13}]}], "rates": {"°C": [100, 200, 300, 400], "log10_rate_constant_cm3_per_molecule_and_s": {"ωB97M-V": [-27.0, -24.9, -23.5, -22.5], "PW6B95-D3(BJ)": [-27.0, -24.9, -23.5, -22.5], "PBE0-D3(BJ)": [-26.4, -24.4, -23.1, -22.1], "r²SCAN-D4": [-23.4, -22.1, -21.1, -20.5], "range": [3.6, 2.8, 2.4, 2.0]}, "ωB97M-V_log10_chance_per_collision": [-17.4, -15.4, -14.0, -13.0], "ωB97M-V_limited_at_300_°C_by": "a saddle", "ωB97M-V_tunnelling_factor_at_the_highest_saddle": [2.6, 1.8, 1.5, 1.3]}, "doubts": ["Some of these results are doubtful; see the notes after them."], "notes_on_the_results": {"doubts": ["The proton passes straight from the first OH. ", "In ωB97X-D3(BJ) RuH(OSiH2OSiH2OH)(C2H5)Cp(CO) has a singlet form at least 63 kJ/mol lower, in which a new C–H bond has formed and a ligand has left the Ru, so it may not last."]}, "run_times": ["search over shapes, conformers and spins, with the learned potential OrbMol-v2, 2 runs (11 to 20 atoms): 36 to 138 s each on 4 vCPUs (AMD EPYC, Intel Xeon).", "ωB97X-D3(BJ) relaxations and vibrations, and single points in four functionals, in PySCF, 2 runs (11 to 20 atoms): 267 to 1,433 s each on 8 vCPUs (AMD EPYC).", "search over shapes, conformers and spins, with the learned potential OrbMol-v2 (31 atoms): 390 s on 16 vCPUs (AMD EPYC).", "ωB97X-D3(BJ) relaxations and vibrations, and single points in four functionals, in PySCF (31 atoms): 5,855 s on 32 vCPUs (AMD EPYC).", "search for a reaction's path, with the learned potential OrbMol-v2, 3 runs (31 atoms): 1,479 to 2,187 s each on 16 vCPUs (AMD EPYC).", "ωB97X-D3(BJ) saddle search and vibrations, and single points in four functionals, in PySCF (31 atoms): 2,911 s on 32 vCPUs (Intel Xeon).", "ωB97X-D3(BJ) relaxation of a complex, its vibrations, and single points in four functionals, in PySCF (31 atoms): 5,490 s on 32 vCPUs (AMD EPYC)."]}